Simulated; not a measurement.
{"series": "Thermal ALD on NiAl(110) from Ni(iPr-dad)2", "what_changes": "the co-reactant", "about": "These values are gathered from the members' own records, and the series may have further members that aren't given here. A pair of members is compared in the methods that have both. The methods disagree on it if two put it in opposite orders, each by more than any stated margin, and it's otherwise too close to tell if one is within that margin. Signs are counted likewise. A percentage is null where the mean size is within the margin. Agreement between methods doesn't show that they're right.", "quantities": [{"quantity": "the lowest temperature at which the film grows, limited or not, in K", "methods_and_checks": ["Our own mean-field simulations of thermal ALD on one face of the film, every 25 °C from 50 to 650 °C, with rate constants from plane-wave DFT: rev-vdW-DF2's structures and vibrations, and each functional's single points. Doses are 10 Pa of the precursor for 2 s and 100 Pa of each co-reactant for 10 s. optB88-vdW is close kin to rev-vdW-DF2, and RPBE has no dispersion, which can give a molecule a false barrier to landing. The model has only the film's own surface and buries free carbon only where a quantity says so, so it can miss the decomposition that ends a real window. It assumes that by-products never return, so that an uphill cycle can run, that a dose of Si or B limits itself, and that just one layer of a compound film can react in a cycle, and mixes freely. It also assumes that H and a co-reactant's own species don't crowd the precursor's, though in DFT's layers they do. Many windows rest on that, so a note gives rev-vdW-DF2's value with shared crowding where it differs. Each cycle has its own list of steps, whose choice can change a carbon-bearing precursor's growth hundreds of times, and decide whether there is any. A full layer can jam, since a step's products need their whole size in it, which can give a false lack of growth. Growth can be very sensitive to those sizes: making one residue 7% smaller cut one cycle's a hundredfold, and giving fragments that differ only in H their own sizes, in place of one, moved some onsets by over 200 K, in several functionals alike. Growth counts as the film's where it's near its composition, the precursor doesn't go on depositing with its residues, and no one foreign solid stays favoured, with over one atom a nm² of its foreign elements on the face, through all the doses (in unlimited growth, the precursor's) of the last cycle, or of most of the last ones where they swing. One usually is after some dose, so a real film may be impure. Growth doesn't count as self-limited where a longer dose of the precursor, or of a co-reactant with Al or Zn, was found to raise the deposit steeply, to several layers. All four functionals put every checked deposition from a halide, a carbonyl or RuO4 too far uphill, by about half of its enthalpy's mean size, so a lack of growth, or etching, may be false even where they agree. This model missed our pass mark against published processes (70% of each outcome right, and temperatures within 50 K, better than guessing their median and 75% in order). So did an earlier version, whose cases guided its changes. It ran at its own doses, on flat faces, and is fitted to no case, but wasn't built blind to any. Growth counted, self-limited or not, at any temperature that the paper tried, unless one foreign solid stayed favoured. The figures are rev-vdW-DF2's. Its new cases are too few for a pass. Of 6 processes that grew the metal, it grew it in 3, but all of those are just old cases with one more dose. In 6 that grew an oxide or a nitride, it grew no metal, but nothing else either. For 7 precursors, its temperatures of decomposition were a mean 219 K from the published ones (42% of the absolute temperature; +162 K with its sign), or 120 K (23%; +40 K) if their carbon can become graphite, against 85 K for guessing their median. Many of the published ones are only upper bounds, and one is disputed. On the old cases, which are no test of the changes, it grew the metal in 19 of the 24 that did (RPBE in 4, and rev-vdW-DF2 in 2 if every adsorbate crowds every other), and wrongly in 3 of the 11 that didn't. It was off by 78 K (16%; +58 K) in 18 lowest reported temperatures of growth, against 47 K for guessing, and by 267 K (50%; +255 K) in 8 of decomposition, or 126 K (24%; +37 K) with graphite, against 86 K. Temperatures outside 50 to 650 °C count as those ends, and without graphite 9 of the 15 precursors didn't decompose below 650 °C. Most of the processes that grew the metal burn the ligands of Ru, Rh or Ir, and none confirms the model's growth from a chloride, or of a silicide or an aluminide. The model also missed our pass mark on published processes for Co, Cu, Ni, Pt, W and four nitrides, with no silicide or aluminide among them. They were listed beforehand, but the model was then changed after runs on closely related cycles, and a few weren't calculated. In rev-vdW-DF2 it grew the metal in 13 of 15 that did (7 if every adsorbate crowds every other, and 4 in RPBE), though two of those were only a Cu precursor's own decomposition. The count stayed at 13 until more of nitrogen's steps were added, which made it 14, but that came after these results had been seen, so the gain is no test. It grew the metal in just 2 of 12 more that had been set aside as poorer tests. It grew a conducting nitride in 2 of 10 that did, and only from 450 °C. Of 28 that gave an oxide, another nitride or nothing, it wrongly grew the conductor in 11 (4 with that crowding), and nothing in 14. With O₂ or O₃ as the only co-reactant, all 12 processes of Co, Cu, Ni and W really gave oxides, but it gave the metal in 7. It was off by a mean 122 K (23% of the absolute temperature; +89 K with its sign) in 11 lowest reported temperatures of growth, most of all on the nitrides, against 79 K for guessing their median. In 11 temperatures of decomposition, many only bounds and none on Cu or Ni, it was off by 264 K (51%; +264 K), or 135 K (26%; +84 K) with graphite, against 66 K. Those figures count as 650 °C the 2 that didn't grow below that, and the 7 that didn't decompose (1 with graphite)."], "members": [{"member": "Al(C2H5)3", "note": "None up to 923 K in rev-vdW-DF2, r²SCAN+rVV10, optB88-vdW and RPBE. The precursor's carbon has no sink in the model's main runs, so any that stays shuts the face, and limits the growth by assumption. A lack of deposition by the precursor alone, or a window's upper end, is therefore no sign that it's stable. In the other limit, if its carbon can also become graphite with no barrier, which may be too easy, the precursor alone first goes on depositing at 500 °C in rev-vdW-DF2. Only bare C atoms and chains become graphite, so any other fragments can jam the face, and delay that by over 100 K."}, {"member": "Al(CH3)2Cl and then H2", "note": "None up to 923 K in rev-vdW-DF2, r²SCAN+rVV10, optB88-vdW and RPBE. With shared crowding, 673 K. The precursor's carbon has no sink in the model's main runs, so any that stays shuts the face, and limits the growth by assumption. A lack of deposition by the precursor alone, or a window's upper end, is therefore no sign that it's stable. In the other limit, if its carbon can also become graphite with no barrier, which may be too easy, the precursor alone first goes on depositing at 500 °C in rev-vdW-DF2. Only bare C atoms and chains become graphite, so any other fragments can jam the face, and delay that by over 100 K. "}, {"member": "Al(CH3)3", "note": "None up to 923 K in rev-vdW-DF2, r²SCAN+rVV10, optB88-vdW and RPBE. The precursor's carbon has no sink in the model's main runs, so any that stays shuts the face, and limits the growth by assumption. A lack of deposition by the precursor alone, or a window's upper end, is therefore no sign that it's stable. In the other limit, if its carbon can also become graphite with no barrier, which may be too easy, the precursor alone first goes on depositing at 500 °C in rev-vdW-DF2. Only bare C atoms and chains become graphite, so any other fragments can jam the face, and delay that by over 100 K."}, {"member": "Al(CH3)3 and then H2", "note": "None up to 923 K in rev-vdW-DF2, r²SCAN+rVV10, optB88-vdW and RPBE. The precursor's carbon has no sink in the model's main runs, so any that stays shuts the face, and limits the growth by assumption. A lack of deposition by the precursor alone, or a window's upper end, is therefore no sign that it's stable. In the other limit, if its carbon can also become graphite with no barrier, which may be too easy, the precursor alone first goes on depositing at 500 °C in rev-vdW-DF2. Only bare C atoms and chains become graphite, so any other fragments can jam the face, and delay that by over 100 K."}, {"member": "Al(CH3CH(CH2)CH3)3", "note": "None up to 923 K in rev-vdW-DF2, r²SCAN+rVV10, optB88-vdW and RPBE. The precursor's carbon has no sink in the model's main runs, so any that stays shuts the face, and limits the growth by assumption. A lack of deposition by the precursor alone, or a window's upper end, is therefore no sign that it's stable. In the other limit, if its carbon can also become graphite with no barrier, which may be too easy, the precursor alone first goes on depositing at 500 °C in rev-vdW-DF2. Only bare C atoms and chains become graphite, so any other fragments can jam the face, and delay that by over 100 K."}, {"member": "Al(N(CH3)2)3 and then H2", "note": "None up to 923 K in rev-vdW-DF2 and RPBE. With shared crowding, 673 K. The cycles already deposit from 723 K in optB88-vdW (solid AlN), and only the favouring of that solid keeps this from counting. How much of it would form wasn't calculated. The precursor's carbon has no sink in the model's main runs, so any that stays shuts the face, and limits the growth by assumption. A lack of deposition by the precursor alone, or a window's upper end, is therefore no sign that it's stable. In the other limit, if its carbon can also become graphite with no barrier, which may be too easy, the precursor alone first goes on depositing at 500 °C in rev-vdW-DF2. Only bare C atoms and chains become graphite, so any other fragments can jam the face, and delay that by over 100 K. In rev-vdW-DF2 at 375 °C a dose converts or removes nearly all of the main solid in the one layer within reach, so with a deeper reach it might go on.", "r²SCAN+rVV10": 673.0, "optB88-vdW": 748.0}, {"member": "AlCl3 and then H2", "note": "None up to 923 K in rev-vdW-DF2, r²SCAN+rVV10, optB88-vdW and RPBE. The cycles already deposit from 623 K in r²SCAN+rVV10 (solid AlN), and only the favouring of that solid keeps this from counting. How much of it would form wasn't calculated. The precursor's carbon has no sink in the model's main runs, so any that stays shuts the face, and limits the growth by assumption. A lack of deposition by the precursor alone, or a window's upper end, is therefore no sign that it's stable. In the other limit, if its carbon can also become graphite with no barrier, which may be too easy, the precursor alone first goes on depositing at 500 °C in rev-vdW-DF2. Only bare C atoms and chains become graphite, so any other fragments can jam the face, and delay that by over 100 K. "}, {"member": "AlH(CH3)2", "note": "None up to 923 K in rev-vdW-DF2, r²SCAN+rVV10, optB88-vdW and RPBE. The precursor's carbon has no sink in the model's main runs, so any that stays shuts the face, and limits the growth by assumption. A lack of deposition by the precursor alone, or a window's upper end, is therefore no sign that it's stable. In the other limit, if its carbon can also become graphite with no barrier, which may be too easy, the precursor alone first goes on depositing at 500 °C in rev-vdW-DF2. Only bare C atoms and chains become graphite, so any other fragments can jam the face, and delay that by over 100 K. Near or below the simulated amounts of Al(CH3)*, DFT's layers rebuild the face or react, so their saturation is unsure, and a real face may go on reacting."}, {"member": "AlH3(N(CH3)3)", "note": "None up to 923 K in rev-vdW-DF2, r²SCAN+rVV10, optB88-vdW and RPBE. The precursor's carbon has no sink in the model's main runs, so any that stays shuts the face, and limits the growth by assumption. A lack of deposition by the precursor alone, or a window's upper end, is therefore no sign that it's stable. In the other limit, if its carbon can also become graphite with no barrier, which may be too easy, the precursor alone first goes on depositing at 500 °C in rev-vdW-DF2. Only bare C atoms and chains become graphite, so any other fragments can jam the face, and delay that by over 100 K."}, {"member": "AlI3 and then H2", "note": "None up to 923 K in optB88-vdW and RPBE. With shared crowding, 673 K. The cycles already deposit from 623 K in rev-vdW-DF2 (solid AlN), 623 K in r²SCAN+rVV10 (solid AlN) and 648 K in optB88-vdW (solid AlN), and only the favouring of that solid keeps this from counting. How much of it would form wasn't calculated. At 400 °C rev-vdW-DF2 favours solid AlN after Ni(iPr-dad)2, by 0.88 eV an atom; and AlN after AlI3, by 1.04 eV an atom. The model keeps such atoms on top, for another dose to remove, so a real film may be less pure, or that solid. The precursor's carbon has no sink in the model's main runs, so any that stays shuts the face, and limits the growth by assumption. A lack of deposition by the precursor alone, or a window's upper end, is therefore no sign that it's stable. In the other limit, if its carbon can also become graphite with no barrier, which may be too easy, the precursor alone first goes on depositing at 500 °C in rev-vdW-DF2. Only bare C atoms and chains become graphite, so any other fragments can jam the face, and delay that by over 100 K. ", "rev-vdW-DF2": 648.0, "r²SCAN+rVV10": 673.0}]}, {"quantity": "the width of the film's window of self-limited growth up to 400 °C, in K (25 for each temperature in it)", "methods_and_checks": ["Our own mean-field simulations of thermal ALD on one face of the film, every 25 °C from 50 to 650 °C, with rate constants from plane-wave DFT: rev-vdW-DF2's structures and vibrations, and each functional's single points. Doses are 10 Pa of the precursor for 2 s and 100 Pa of each co-reactant for 10 s. optB88-vdW is close kin to rev-vdW-DF2, and RPBE has no dispersion, which can give a molecule a false barrier to landing. The model has only the film's own surface and buries free carbon only where a quantity says so, so it can miss the decomposition that ends a real window. It assumes that by-products never return, so that an uphill cycle can run, that a dose of Si or B limits itself, and that just one layer of a compound film can react in a cycle, and mixes freely. It also assumes that H and a co-reactant's own species don't crowd the precursor's, though in DFT's layers they do. Many windows rest on that, so a note gives rev-vdW-DF2's value with shared crowding where it differs. Each cycle has its own list of steps, whose choice can change a carbon-bearing precursor's growth hundreds of times, and decide whether there is any. A full layer can jam, since a step's products need their whole size in it, which can give a false lack of growth. Growth can be very sensitive to those sizes: making one residue 7% smaller cut one cycle's a hundredfold, and giving fragments that differ only in H their own sizes, in place of one, moved some onsets by over 200 K, in several functionals alike. Growth counts as the film's where it's near its composition, the precursor doesn't go on depositing with its residues, and no one foreign solid stays favoured, with over one atom a nm² of its foreign elements on the face, through all the doses (in unlimited growth, the precursor's) of the last cycle, or of most of the last ones where they swing. One usually is after some dose, so a real film may be impure. Growth doesn't count as self-limited where a longer dose of the precursor, or of a co-reactant with Al or Zn, was found to raise the deposit steeply, to several layers. All four functionals put every checked deposition from a halide, a carbonyl or RuO4 too far uphill, by about half of its enthalpy's mean size, so a lack of growth, or etching, may be false even where they agree. This model missed our pass mark against published processes (70% of each outcome right, and temperatures within 50 K, better than guessing their median and 75% in order). So did an earlier version, whose cases guided its changes. It ran at its own doses, on flat faces, and is fitted to no case, but wasn't built blind to any. Growth counted, self-limited or not, at any temperature that the paper tried, unless one foreign solid stayed favoured. The figures are rev-vdW-DF2's. Its new cases are too few for a pass. Of 6 processes that grew the metal, it grew it in 3, but all of those are just old cases with one more dose. In 6 that grew an oxide or a nitride, it grew no metal, but nothing else either. For 7 precursors, its temperatures of decomposition were a mean 219 K from the published ones (42% of the absolute temperature; +162 K with its sign), or 120 K (23%; +40 K) if their carbon can become graphite, against 85 K for guessing their median. Many of the published ones are only upper bounds, and one is disputed. On the old cases, which are no test of the changes, it grew the metal in 19 of the 24 that did (RPBE in 4, and rev-vdW-DF2 in 2 if every adsorbate crowds every other), and wrongly in 3 of the 11 that didn't. It was off by 78 K (16%; +58 K) in 18 lowest reported temperatures of growth, against 47 K for guessing, and by 267 K (50%; +255 K) in 8 of decomposition, or 126 K (24%; +37 K) with graphite, against 86 K. Temperatures outside 50 to 650 °C count as those ends, and without graphite 9 of the 15 precursors didn't decompose below 650 °C. Most of the processes that grew the metal burn the ligands of Ru, Rh or Ir, and none confirms the model's growth from a chloride, or of a silicide or an aluminide. The model also missed our pass mark on published processes for Co, Cu, Ni, Pt, W and four nitrides, with no silicide or aluminide among them. They were listed beforehand, but the model was then changed after runs on closely related cycles, and a few weren't calculated. In rev-vdW-DF2 it grew the metal in 13 of 15 that did (7 if every adsorbate crowds every other, and 4 in RPBE), though two of those were only a Cu precursor's own decomposition. The count stayed at 13 until more of nitrogen's steps were added, which made it 14, but that came after these results had been seen, so the gain is no test. It grew the metal in just 2 of 12 more that had been set aside as poorer tests. It grew a conducting nitride in 2 of 10 that did, and only from 450 °C. Of 28 that gave an oxide, another nitride or nothing, it wrongly grew the conductor in 11 (4 with that crowding), and nothing in 14. With O₂ or O₃ as the only co-reactant, all 12 processes of Co, Cu, Ni and W really gave oxides, but it gave the metal in 7. It was off by a mean 122 K (23% of the absolute temperature; +89 K with its sign) in 11 lowest reported temperatures of growth, most of all on the nitrides, against 79 K for guessing their median. In 11 temperatures of decomposition, many only bounds and none on Cu or Ni, it was off by 264 K (51%; +264 K), or 135 K (26%; +84 K) with graphite, against 66 K. Those figures count as 650 °C the 2 that didn't grow below that, and the 7 that didn't decompose (1 with graphite)."], "members": [{"member": "Al(C2H5)3", "note": "The precursor's carbon has no sink in the model's main runs, so any that stays shuts the face, and limits the growth by assumption. A lack of deposition by the precursor alone, or a window's upper end, is therefore no sign that it's stable. In the other limit, if its carbon can also become graphite with no barrier, which may be too easy, the precursor alone first goes on depositing at 500 °C in rev-vdW-DF2. Only bare C atoms and chains become graphite, so any other fragments can jam the face, and delay that by over 100 K.", "rev-vdW-DF2": 0.0, "r²SCAN+rVV10": 0.0, "optB88-vdW": 0.0, "RPBE": 0.0}, {"member": "Al(CH3)2Cl and then H2", "note": "With shared crowding, 25 K. The precursor's carbon has no sink in the model's main runs, so any that stays shuts the face, and limits the growth by assumption. A lack of deposition by the precursor alone, or a window's upper end, is therefore no sign that it's stable. In the other limit, if its carbon can also become graphite with no barrier, which may be too easy, the precursor alone first goes on depositing at 500 °C in rev-vdW-DF2. Only bare C atoms and chains become graphite, so any other fragments can jam the face, and delay that by over 100 K. ", "rev-vdW-DF2": 0.0, "r²SCAN+rVV10": 0.0, "optB88-vdW": 0.0, "RPBE": 0.0}, {"member": "Al(CH3)3", "note": "The precursor's carbon has no sink in the model's main runs, so any that stays shuts the face, and limits the growth by assumption. A lack of deposition by the precursor alone, or a window's upper end, is therefore no sign that it's stable. In the other limit, if its carbon can also become graphite with no barrier, which may be too easy, the precursor alone first goes on depositing at 500 °C in rev-vdW-DF2. Only bare C atoms and chains become graphite, so any other fragments can jam the face, and delay that by over 100 K.", "rev-vdW-DF2": 0.0, "r²SCAN+rVV10": 0.0, "optB88-vdW": 0.0, "RPBE": 0.0}, {"member": "Al(CH3)3 and then H2", "note": "The precursor's carbon has no sink in the model's main runs, so any that stays shuts the face, and limits the growth by assumption. A lack of deposition by the precursor alone, or a window's upper end, is therefore no sign that it's stable. In the other limit, if its carbon can also become graphite with no barrier, which may be too easy, the precursor alone first goes on depositing at 500 °C in rev-vdW-DF2. Only bare C atoms and chains become graphite, so any other fragments can jam the face, and delay that by over 100 K.", "rev-vdW-DF2": 0.0, "r²SCAN+rVV10": 0.0, "optB88-vdW": 0.0, "RPBE": 0.0}, {"member": "Al(CH3CH(CH2)CH3)3", "note": "The precursor's carbon has no sink in the model's main runs, so any that stays shuts the face, and limits the growth by assumption. A lack of deposition by the precursor alone, or a window's upper end, is therefore no sign that it's stable. In the other limit, if its carbon can also become graphite with no barrier, which may be too easy, the precursor alone first goes on depositing at 500 °C in rev-vdW-DF2. Only bare C atoms and chains become graphite, so any other fragments can jam the face, and delay that by over 100 K.", "rev-vdW-DF2": 0.0, "r²SCAN+rVV10": 0.0, "optB88-vdW": 0.0, "RPBE": 0.0}, {"member": "Al(N(CH3)2)3 and then H2", "note": "With shared crowding, 25 K. The precursor's carbon has no sink in the model's main runs, so any that stays shuts the face, and limits the growth by assumption. A lack of deposition by the precursor alone, or a window's upper end, is therefore no sign that it's stable. In the other limit, if its carbon can also become graphite with no barrier, which may be too easy, the precursor alone first goes on depositing at 500 °C in rev-vdW-DF2. Only bare C atoms and chains become graphite, so any other fragments can jam the face, and delay that by over 100 K. In rev-vdW-DF2 at 375 °C a dose converts or removes nearly all of the main solid in the one layer within reach, so with a deeper reach it might go on.", "rev-vdW-DF2": 0.0, "optB88-vdW": 0.0, "RPBE": 0.0}, {"member": "AlCl3 and then H2", "note": "The precursor's carbon has no sink in the model's main runs, so any that stays shuts the face, and limits the growth by assumption. A lack of deposition by the precursor alone, or a window's upper end, is therefore no sign that it's stable. In the other limit, if its carbon can also become graphite with no barrier, which may be too easy, the precursor alone first goes on depositing at 500 °C in rev-vdW-DF2. Only bare C atoms and chains become graphite, so any other fragments can jam the face, and delay that by over 100 K. ", "rev-vdW-DF2": 0.0, "r²SCAN+rVV10": 0.0, "optB88-vdW": 0.0, "RPBE": 0.0}, {"member": "AlH(CH3)2", "note": "The precursor's carbon has no sink in the model's main runs, so any that stays shuts the face, and limits the growth by assumption. A lack of deposition by the precursor alone, or a window's upper end, is therefore no sign that it's stable. In the other limit, if its carbon can also become graphite with no barrier, which may be too easy, the precursor alone first goes on depositing at 500 °C in rev-vdW-DF2. Only bare C atoms and chains become graphite, so any other fragments can jam the face, and delay that by over 100 K. Near or below the simulated amounts of Al(CH3)*, DFT's layers rebuild the face or react, so their saturation is unsure, and a real face may go on reacting.", "rev-vdW-DF2": 0.0, "r²SCAN+rVV10": 0.0, "optB88-vdW": 0.0, "RPBE": 0.0}, {"member": "AlH3(N(CH3)3)", "note": "The precursor's carbon has no sink in the model's main runs, so any that stays shuts the face, and limits the growth by assumption. A lack of deposition by the precursor alone, or a window's upper end, is therefore no sign that it's stable. In the other limit, if its carbon can also become graphite with no barrier, which may be too easy, the precursor alone first goes on depositing at 500 °C in rev-vdW-DF2. Only bare C atoms and chains become graphite, so any other fragments can jam the face, and delay that by over 100 K.", "rev-vdW-DF2": 0.0, "r²SCAN+rVV10": 0.0, "optB88-vdW": 0.0, "RPBE": 0.0}, {"member": "AlI3 and then H2", "note": "With shared crowding, 25 K. At 400 °C rev-vdW-DF2 favours solid AlN after Ni(iPr-dad)2, by 0.88 eV an atom; and AlN after AlI3, by 1.04 eV an atom. The model keeps such atoms on top, for another dose to remove, so a real film may be less pure, or that solid. The precursor's carbon has no sink in the model's main runs, so any that stays shuts the face, and limits the growth by assumption. A lack of deposition by the precursor alone, or a window's upper end, is therefore no sign that it's stable. In the other limit, if its carbon can also become graphite with no barrier, which may be too easy, the precursor alone first goes on depositing at 500 °C in rev-vdW-DF2. Only bare C atoms and chains become graphite, so any other fragments can jam the face, and delay that by over 100 K. ", "rev-vdW-DF2": 50.0, "optB88-vdW": 0.0, "RPBE": 0.0}]}]}